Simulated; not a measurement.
{"property": "local vibrational modes of a defect", "host": "monoclinic HfO₂", "formula": "HfO2", "defect": "N on a site of O paired with an interstitial H", "symbol": "N_O–H_i", "charge": "0", "space_group_of_the_host": "P2_1/c", "series": ["Local modes of an interstitial H paired with another defect, in monoclinic HfO₂", "Local modes of N_O–H_i in monoclinic HfO₂, by charge", "Local modes of N_O–H_i(0) across hosts"], "method": "Every value is calculated by DFT, and not measured, in the plane-wave PAW program VASP 6.6.1, and is in the meta-GGA r²SCAN unless it's under another method's name. The cell has 96 sites, on the lattice of r²SCAN in our DFT code, with one mean-value k-point, a cutoff of 500 eV and the PAW files H_GW, Hf_sv_GW, N_GW_new and O_GW_new. Each run began with a rough one in PBEsol. The form and spin that it starts from were the lowest at this charge in HSE06, in a search of many sites, shapes and spins in our DFT code, on an earlier build, in which this charge is stable for some Fermi levels. That leaves out states whose carrier spreads into the host's bands. Such a search misses a lower form in about 4% of cases. r²SCAN relaxed that start, and moved each light atom (H#2 and N#1) by ±0.02 Å along three axes. The other force constants began as the perfect supercell's in r²SCAN, with guessed springs for new bonds. Those that a local mode needs were then calculated, by further moves along it, until at least 95% of it lay along calculated moves. That analysis is by our own code. To compare methods, the screened hybrid HSE06 and the GGAs PBEsol and RPBE were each set to relax the defect in that cell, and to move it there along the highest of those modes, up to three (only the highest of a degenerate set), allowing for a small change in their shape. All keep that one lattice. Each method's own would change its values. A stretch's anharmonic levels solve Schrödinger's equation on r²SCAN's curve along that mode alone. That leaves out its coupling to bends, rotation and the neighbours' own motion, which matters most for H between two atoms or in a strong hydrogen bond. There is no dispersion term, spin–orbit coupling, temperature or zero-point expansion of the lattice.", "lab_check": "For modes of H, r²SCAN passed a check against 43 measured lines, mostly stretches, in Si, Ge, III–V and II–VI compounds and oxides. Taking the anharmonic fundamental where one is given, it was 3.3% off on average and 12% at worst, and its changes between defects in one host were 15% off, with the right sign in all 61 that were over 3%. Ten of those stretches have only a harmonic value, which was 5% too high on average. With the same anharmonic shifts, HSE06 was about 4% off (mostly too high), PBEsol 6% (mostly too low) and RPBE 3%. For modes of heavier atoms, r²SCAN passed a check against 45 measured lines in semiconductors, with none in an oxide. It found no mode for one. Its harmonic values of the rest were 2.0% off on average and 9% at worst, and its changes between defects in one host were 8% off, with the right sign in 269 of the 270 that were over 3%. HSE06 was about 2% off, and PBEsol and RPBE 3 to 4% too low. Over both H and heavier atoms, 45 isotope shifts were 4.6% off. Most of the measured lines were read in abstracts, reviews and tables, and no mode in a gap of the host's bands was among them.", "known_error": "In 95 defects in oxides, nitrides and other crystals with wide gaps, a cell of about twice this size changed local modes by 0.5% on average and 2.6% at most, but for one that relaxed otherwise. A 2×2×2 k-mesh changed those of about 120 defects by 0.2% on average and 3% at most. Harder PAW files at 950 eV changed 115 defects' modes by 0.5% on average and 7% at most. Moving every atom changed three defects' by at most 0.2%. A mode near a band's edge can count as local in one cell and not in another, and one can be missed if it's weakly localised, above all in a gap, or if it lies mostly on a displaced neighbour. Under 1,000 cm⁻¹ HSE06's values, which come from its forces, are now and then rough. ", "definitions": "A local mode here lies outside the perfect crystal's phonon bands (over 1% above their top, or in a gap and 2.5% clear of them), and has at least 30% of its kinetic energy on the light atoms and their neighbours. The defect's other atoms may have modes of their own, which are given apart, and only where they were calculated and lie over 2% above the bands. The point group is that of the atoms within about 3 Å of the defect, to 0.05 Å. Modes that it makes degenerate are given as one, at their mean, since the cell's shape and its k-points can split them, and can lower the point group too. Wavenumbers are harmonic unless they're called anharmonic, and are for each element's commonest isotope. Whether a mode shows in infrared absorption or Raman scattering isn't calculated. A light atom's force constants and own wavenumbers are with every other atom held, along its three principal axes, and aren't lines of a spectrum. Its quartiles are those of the wavenumbers among which its kinetic energy along that axis is shared once all atoms move. Inside the host's bands these are rough, since they rest mostly on the perfect crystal's force constants, and are no sharp lines. A small v is a vacancy.", "structure_in_r²SCAN": {"shape": "One N lies on a 3-fold site of O, with 1 H at 1.02 Å, 3 Hf at 2.11 to 2.19 Å and 2 O at 2.57 to 2.63 Å. One H lies between the sites, with 1 N at 1.02 Å, 3 O at 2.14 to 2.45 Å and 2 Hf at 2.38 to 2.49 Å. Those two atoms are 1.02 Å apart.", "point_group": "C1", "atoms_Å": {"N#1": "0.000 0.000 0.000", "H#2": "-0.462 -0.723 0.559", "Hf#3": "-1.141 1.667 0.605", "Hf#4": "1.863 -0.984 0.144", "Hf#5": "-0.661 -0.539 -2.022", "O#6": "-2.275 0.600 -1.047", "O#7": "1.091 -1.597 -1.783", "O#8": "0.654 -2.525 0.837"}, "largest_force_left_eV/Å": 0.005}, "electrons_in_r²SCAN": {"net_spin_μB": 0, "least_gap_within_one_spin_at_the_k_point_eV": 4.46, "energies_of_other_net_spins_above_it_unrelaxed_eV": {"2 μB": 4.62}}, "top_of_the_host's_phonon_bands_in_r²SCAN": "820 cm⁻¹, from the force constants of a perfect cell of 144 sites. Those lack the long-range field of the longest longitudinal optical waves, which may lie higher, or in a gap. Without that field a gap among the optical bands can also close, and a mode in it then isn't listed.", "local_modes": [{"r²SCAN_wavenumber_cm⁻¹": 3385, "degeneracy": 1, "lies": "313% above the host's phonon bands", "motion": "It mainly stretches N#1–H#2.", "shares_of_its_kinetic_energy": {"H#2": 0.94, "N#1": 0.06}, "moves_for_a_longest_of_1": {"N#1": "0.03 0.05 -0.04", "H#2": "-0.45 -0.70 0.54"}, "changes_of_bonds_with_those_moves": {"N#1–H#2": 1.07, "H#2–Hf#4": 0.46, "H#2–Hf#3": 0.54}, "isotopes_in_r²SCAN": [{"change": "D in place of H at H#2", "wavenumber_cm⁻¹": 2467, "shift_cm⁻¹": -918.6, "ratio_of_H's_to_D's": 1.372}, {"change": "¹⁵N in place of ¹⁴N at N#1", "wavenumber_cm⁻¹": 3378, "shift_cm⁻¹": -6.8}], "anharmonic_in_r²SCAN": {"fundamental_cm⁻¹": 3244, "change_from_the_harmonic_%": -4.2, "first_overtone_cm⁻¹": 6345, "fundamental_with_D_cm⁻¹": 2392, "ratio_of_H's_to_D's": 1.356, "change_in_N#1–H#2_in_Å_and_energy_in_eV": ["-0.262 2.569", "-0.131 0.457", "0.000 0.000", "0.131 0.260", "0.262 0.812", "0.393 1.446"]}, "by_method_cm⁻¹": {"r²SCAN": 3385, "HSE06": 3421, "PBEsol": 3247, "RPBE": 3346}, "methods'_range_as_%_of_their_mean": 5.2}, {"r²SCAN_wavenumber_cm⁻¹": 909, "degeneracy": 1, "lies": "11% above the host's phonon bands", "motion": "H#2 moves across its bond to N#1: a bend, or wag.", "shares_of_its_kinetic_energy": {"H#2": 0.8, "N#1": 0.16}, "moves_for_a_longest_of_1": {"N#1": "0.09 -0.08 -0.01", "H#2": "-0.78 0.61 0.16"}, "changes_of_bonds_with_those_moves": {"H#2–Hf#4": 0.86, "H#2–Hf#3": -0.8, "N#1–Hf#3": 0.12, "N#1–Hf#4": -0.12, "N#1–O#6": 0.11, "N#1–O#7": -0.1}, "isotopes_in_r²SCAN": [{"change": "D in place of H at H#2", "no_value": "It then mixes with other modes, or no longer counts as local."}, {"change": "¹⁵N in place of ¹⁴N at N#1", "wavenumber_cm⁻¹": 905, "shift_cm⁻¹": -4.4}], "by_method_cm⁻¹": {"r²SCAN": 909, "HSE06": 933, "PBEsol": 858, "RPBE": 875}, "methods'_range_as_%_of_their_mean": 8.4}], "light_atoms_in_r²SCAN": [{"atom": "H#2", "neighbours_Å": {"N#1": 1.024, "Hf#4": 2.375, "Hf#3": 2.485}, "nearest_N_O_or_F_that_it_faces": "O#8, at 2.14 Å from it and 2.74 Å from N#1, with an angle of 116° at the H", "principal_axes": [{"axis": "-0.46 -0.70 0.55", "force_constant_eV/Å²": 39.9, "own_wavenumber_cm⁻¹": 3282, "quartiles_cm⁻¹": [3390, 3390, 3390]}, {"axis": "-0.77 0.62 0.16", "force_constant_eV/Å²": 2.86, "own_wavenumber_cm⁻¹": 878, "quartiles_cm⁻¹": [910, 910, 910]}, {"axis": "0.45 0.34 0.82", "force_constant_eV/Å²": 1.65, "own_wavenumber_cm⁻¹": 667, "quartiles_cm⁻¹": [650, 680, 710]}], "harmonic_zero_point_energy_saved_by_D_meV": 85}, {"atom": "N#1", "neighbours_Å": {"H#2": 1.024, "Hf#3": 2.109, "Hf#4": 2.111, "Hf#5": 2.195, "O#6": 2.575, "O#7": 2.631}, "principal_axes": [{"axis": "0.35 0.75 -0.56", "force_constant_eV/Å²": 42.1, "own_wavenumber_cm⁻¹": 904, "quartiles_cm⁻¹": [270, 360, 420]}, {"axis": "-0.81 0.54 0.22", "force_constant_eV/Å²": 28.0, "own_wavenumber_cm⁻¹": 737, "quartiles_cm⁻¹": [660, 780, 790]}, {"axis": "-0.46 -0.38 -0.80", "force_constant_eV/Å²": 15.2, "own_wavenumber_cm⁻¹": 544, "quartiles_cm⁻¹": [480, 520, 570]}]}], "bonds_by_method_Å": {"H#2···O#8": {"r²SCAN": 2.137, "HSE06": 2.127, "PBEsol": 2.106, "RPBE": 2.146}, "N#1–H#2": {"r²SCAN": 1.024, "HSE06": 1.023, "PBEsol": 1.039, "RPBE": 1.028}}, "host_crystal": {"primitive_cell_Å": ["5.1136 0.0000 -0.0068", "0.0000 5.1816 0.0000", "-0.8647 0.0000 5.2237"], "supercell_matrices": {"96 sites": [[0, 0, -2], [2, 0, 1], [-1, -2, 0]]}}, "run_times": ["r²SCAN relaxation, force constants and local modes, in VASP, in the small cell (97 atoms): 2,512 s on 32 vCPUs (AMD EPYC).", "HSE06 relaxation and displacements, in VASP, in the small cell (97 atoms): 3,204 s on 32 vCPUs (Intel Xeon).", "PBEsol relaxation and displacements, in VASP, in the small cell (97 atoms): 657 s on 16 vCPUs (AMD EPYC).", "RPBE relaxation and displacements, in VASP, in the small cell (97 atoms): 1,589 s on 16 vCPUs (AMD EPYC).", "r²SCAN single point at another spin, in VASP, in the small cell (97 atoms): 220 s on 32 vCPUs (AMD EPYC)."]}